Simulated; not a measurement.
{"material": "Pm-3m Cu₃Au(111) on P6₃/mmc Sc₂O₂S(0001)", "family": "metals on semiconductors and insulators", "design": {"substrate": "Sc2O2S", "film": "Cu3Au", "fit": 1}, "method": "One abrupt interface between two stoichiometric slabs in vacuum, at 0 K, with the film strained to the substrate. Indices are on the axes of each space group's standard setting. Each crystal was relaxed beforehand in r²SCAN+rVV10 in VASP. The learned potential PET-MAD ranked its faces and endings, and with D3 chose the arrangement, and but for magnetic metals and some other magnets set the film's thinning and inner displacements and each slab's far face, which DFT holds as they are. r²SCAN+rVV10 in our DFT code (PAW, 480 eV, dipole correction) relaxed up to 6 Å on each side of the interface, and the same atoms of each slab alone, for up to three pairs of endings. The values are those of the pair with the highest work of separation less the cost of its two cuts, which is the potential's less what the bare slabs gain in DFT. Band edges are those of the unstrained bulk crystals in HSE06, plus any spin–orbit shift from r²SCAN in VASP, lined up by the atoms' potentials in each slab's middle, and followed to the interface along any field there.", "check_against_measurements": {"summary": "The barriers were compared with published measurements on 249 pairs, whatever face was measured and with a pair's two barriers related by its measured gap, and were 0.45 eV off for electrons and 0.53 for holes (root mean square), with the largest misses on wide gaps. Their differences between two substrates under one metal beat predicting none, though for electrons only narrowly without the gaps of over 5 eV, but those between two metals on one substrate didn't: they were 0.44 eV off against 0.38, though 70% of those measured at 0.2 eV or more had the right sign. The works were compared with those of 62 pairs, mostly from liquid drops on ceramics or glass and then raised by 28% (the median by which the solid metals' calculated surface energies exceed their liquids' measured surface tensions), and were 0.76 J/m² too high on average, most of all on nitrides, SiC and diamond, and their differences were worse than predicting none (1.04 against 0.54 J/m²). The dipole is unchecked. Where two metals' barriers were calculated to differ by 0.65 eV or more, the measured difference was typically a third of that, so a ranking of metals is the calculation's, and may not hold in real contacts. The 25 electron barriers that were calculated at 0.6 eV or less, with 1.5 eV or more for holes, were 0.5 eV too low on average. About a fifth of the library was added after this comparison: most of its magnets, ordered alloys and semimetals, every crystal of over 24 atoms, and those with Pr, Nd or a noble gas. Eleven electron barriers with those metals, seven of them Cr's, were then 0.77 eV off, or 0.43 without Cr on BN, which was 2.2 eV too low. Three more were stopped unfinished.", "properties": {"electron barrier": {"bar": "missed, with an error in a change of substrate of 0.63 eV, against a bar of 0.40 and 1.31 for predicting no change", "least_change_taken_as_resolved": "0.65 eV"}, "hole barrier": {"bar": "missed, with an error in a change of substrate of 0.80 eV, against a bar of 0.40 and 1.71 for predicting no change", "least_change_taken_as_resolved": "0.8 eV"}}, "failed": {"a barrier's change between two metals on one substrate": "an error of 0.44 eV, against a bar of 0.40 and 0.38 for predicting no change", "work of separation": "an error in a change of 1.04 J/m², against a bar of 0.45 and 0.54 for predicting no change"}}, "known_limit": "Against measurements of liquid metals on crystals with a gap, this method's works of separation did worse than predicting no change. They are those of ideal, clean faces, and can be many times the measured ones, above all on diamond, SiC and nitrides.", "warnings": ["Nothing tests how far the two crystals would react in time, or whether this interface could be grown. Other faces, endings or oxygen contents can give very different values."], "substrate": {"formula": "Sc2O2S", "space_group": "P6_3/mmc", "lattice_lengths_A": [3.527, 3.527, 12.538], "face": "(0001)", "cells_in_the_ending": 1, "outer_planes_before_relaxing": "O, Sc at 0.5 Å, S at 2.3 Å", "on_the_relaxed_bare_face": "each element's outermost atom lies at a depth of 0.0 Å for O, 0.6 Å for Sc and 2.4 Å for S", "hse06_gap_eV": 3.24, "r2scan_rvv10_gap_without_spin_orbit_coupling_eV": 2.39, "spin_orbit_coupling_included": false, "bare_ionisation_energy_eV": 5.94, "bare_electron_affinity_eV": 2.7}, "film": {"formula": "Cu3Au", "space_group": "Pm-3m", "lattice_lengths_A": [3.726, 3.726, 3.726], "face": "(111)", "cells_in_the_ending": 1, "outer_planes_before_relaxing": "Cu₃Au, Cu₃Au at 2.2 Å", "on_the_relaxed_bare_face": "each element's outermost atom lies at a depth of 0.0 Å for Au and 0.1 Å for Cu", "note": "The lattice lengths are the unstrained crystal's, and the bare levels the strained film's.", "bare_work_function_eV": 4.89}, "fit": "3 cells of Cu₃Au(111) on 7 of Sc₂O₂S(0001), with [11-2] along [5-4-10], in 75.4 Å² and 177 atoms; the film is strained by +2.3% and +2.3% in the plane and −1.6% along its normal", "values": {"electron_barrier_eV": 1.16, "hole_barrier_eV": 2.09, "work_of_separation_J_per_m2": 0.75, "shortest_distance_across_A": 2.07, "interface_dipole_eV": 1.04}, "standard_errors": {}, "definitions": {"electron_barrier_eV": "The substrate's conduction edge less the Fermi level.", "hole_barrier_eV": "The Fermi level less the substrate's valence edge.", "work_of_separation_J_per_m2": "The energy to part the interface into two relaxed slabs, with the film still strained.", "shortest_distance_across_A": "The shortest distance between an atom of the substrate and one of the film.", "interface_dipole_eV": "How far joining raises the film's levels against the substrate's, from where a common vacuum level puts them."}, "search": ["the learned potential PET-MAD, with D3's dispersion, relaxed 32 placings, and has a work of separation of 1.06 J/m² for this one", "Sc₂O₂S ends, before relaxing and in one cell of its face, in O, Sc at 0.5 Å, S at 2.3 Å", "Cu₃Au ends, before relaxing and in one cell of its face, in Cu₃Au, Cu₃Au at 2.2 Å"], "other_endings": [], "bonding": "shortest distance across 2.07 Å (Cu–O, the film's atom first); contacts within 1.17 times their covalent radii and 0.7 Å of both atoms' shortest: Cu–O 4.0 per nm² at 2.07–2.27 Å, Cu–Sc 6.6 per nm² at 2.96–3.52 Å, Au–Sc 4.0 per nm² at 3.00–3.25 Å", "structure": {"cell_A": [[-1.764, 9.164, 0.0], [-7.055, -6.11, 0.0], [0.0, 0.0, 43.2]], "symbols": "O Sc S Sc O O Sc S Sc O O Sc S Sc O O Sc S Sc O O Sc S Sc O O Sc S Sc O O Sc S Sc O O Sc S Sc O O Sc S Sc O O Sc S Sc O O Sc S Sc O O Sc S Sc O O Sc S Sc O O Sc S Sc O O Sc S Sc O O Sc S Sc O O Sc S Sc O O Sc S Sc O O Sc S Sc O O Sc S Sc O O Sc S Sc O Cu Cu Cu Au Cu Cu Cu Au Cu Cu Cu Au Cu Cu Cu Au Cu Cu Cu Au Cu Cu Cu Au Cu Cu Cu Au Cu Cu Cu Au Cu Cu Cu Au Cu Cu Cu Au Cu Cu Cu Au Cu Cu Cu Au Cu Cu Cu Au Cu Cu Cu Au Cu Cu Cu Au Cu Cu Cu Au Cu Cu Cu Au Cu Cu Cu Au", "substrate_atoms": 105, "positions_from_the_learned_potential_A": [[-5.29, -1.02, 6.62], [-3.53, -2.04, 7.19], [-5.3, -3.06, 8.98], [-3.53, -2.04, 10.77], [-5.3, -1.02, 11.28], [-3.53, -2.04, 12.91], [-5.29, -1.02, 13.44], [-5.29, -3.05, 15.23], [-5.29, -1.02, 17.02], [-3.53, -2.04, 17.54], [-5.3, -1.02, 19.19], [-3.53, -2.03, 19.66], [-5.31, -3.07, 21.49], [-3.57, -2.04, 23.19], [-5.31, -1.0, 23.71], [-7.06, 2.04, 6.62], [-5.3, 1.02, 7.19], [-7.06, -0.0, 8.98], [-5.29, 1.02, 10.77], [-7.06, 2.04, 11.28], [-5.29, 1.02, 12.91], [-7.05, 2.04, 13.44], [-7.05, -0.0, 15.23], [-7.05, 2.04, 17.02], [-5.29, 1.02, 17.54], [-7.06, 2.04, 19.19], [-5.29, 1.02, 19.66], [-7.09, 0.01, 21.51], [-5.27, 1.02, 23.17], [-6.93, 2.07, 23.86], [-3.53, 2.04, 6.62], [-1.77, 1.02, 7.19], [-3.53, -0.0, 8.98], [-1.77, 1.02, 10.77], [-3.53, 2.04, 11.28], [-1.76, 1.02, 12.91], [-3.53, 2.04, 13.44], [-3.53, -0.0, 15.23], [-3.53, 2.04, 17.02], [-1.76, 1.02, 17.54], [-3.52, 2.04, 19.19], [-1.77, 1.02, 19.67], [-3.51, -0.01, 21.46], [-1.76, 1.0, 23.28], [-3.52, 2.01, 23.72], [-5.29, 5.09, 6.62], [-3.53, 4.07, 7.19], [-5.3, 3.05, 8.98], [-3.53, 4.07, 10.77], [-5.3, 5.09, 11.28], [-3.53, 4.07, 12.91], [-5.29, 5.09, 13.44], [-5.29, 3.05, 15.23], [-5.29, 5.09, 17.02], [-3.53, 4.07, 17.54], [-5.29, 5.1, 19.19], [-3.53, 4.08, 19.66], [-5.29, 3.07, 21.46], [-3.53, 4.06, 23.23], [-5.28, 5.09, 23.82], [-7.06, -4.07, 6.62], [-7.06, 4.07, 7.19], [-0.0, -0.0, 8.98], [-7.06, 4.07, 10.77], [-7.06, -4.07, 11.28], [-7.05, 4.07, 12.91], [-7.05, -4.07, 13.44], [0.0, 0.0, 15.23], [-7.05, -4.07, 17.02], [-7.05, 4.07, 17.54], [-7.06, -4.08, 19.2], [-7.05, 4.08, 19.66], [-1.77, 9.15, 21.54], [-7.03, 4.06, 23.23], [-7.01, -4.1, 23.9], [-1.77, 5.09, 6.62], [-7.06, -2.04, 7.19], [-1.77, 3.05, 8.98], [-7.06, -2.04, 10.77], [-1.77, 5.09, 11.28], [-7.05, -2.04, 12.91], [-1.76, 5.09, 13.44], [-1.76, 3.05, 15.23], [-1.76, 5.09, 17.02], [-7.05, -2.04, 17.54], [-1.76, 5.09, 19.19], [-7.06, -2.04, 19.67], [-1.74, 3.06, 21.53], [-7.05, -2.03, 23.27], [-1.82, 5.14, 23.88], [-1.77, -1.02, 6.62], [-1.77, 7.13, 7.19], [-3.53, 6.11, 8.98], [-1.77, 7.13, 10.77], [-1.77, -1.02, 11.28], [-1.76, 7.13, 12.91], [-1.76, -1.02, 13.44], [-3.53, 6.11, 15.23], [-1.76, -1.02, 17.02], [-1.76, 7.13, 17.54], [-1.76, -1.02, 19.19], [-1.76, 7.13, 19.67], [-3.52, 6.11, 21.5], [-1.77, 7.14, 23.29], [-1.86, -1.06, 23.85], [-2.81, 7.2, 36.47], [-3.83, -2.49, 36.48], [-3.73, 4.52, 36.47], [-6.39, 4.1, 36.58], [-7.56, 3.09, 34.43], [-4.94, 3.59, 34.43], [-4.92, -3.56, 34.43], [-4.04, 6.13, 34.43], [-5.22, 5.11, 32.34], [-2.57, 5.62, 32.33], [-2.57, -1.5, 32.34], [-1.69, 8.17, 32.34], [-2.9, 7.1, 30.22], [-3.73, -2.54, 30.18], [-3.77, 4.62, 30.19], [-6.39, 4.1, 30.21], [-7.54, 3.13, 28.09], [-4.99, 3.61, 28.03], [-4.91, -3.58, 28.03], [-4.04, 6.11, 27.97], [-5.31, 5.03, 25.85], [-2.41, 5.51, 25.91], [-2.53, -1.38, 25.92], [-5.19, -1.99, 26.04], [-4.57, 2.11, 36.47], [-7.36, 1.58, 36.48], [-5.5, -0.57, 36.47], [-1.1, 5.11, 36.58], [-2.27, 4.11, 34.43], [-6.71, -1.5, 34.43], [-1.4, 6.62, 34.43], [-5.81, 1.04, 34.43], [-6.99, 0.02, 32.34], [-4.34, 0.53, 32.33], [-6.1, 2.57, 32.34], [-3.46, 3.08, 32.34], [-4.65, 2.08, 30.25], [-7.3, 1.55, 30.22], [-5.5, -0.48, 30.23], [-1.1, 5.1, 30.24], [-2.31, 4.09, 28.14], [-6.63, -1.51, 28.19], [-1.42, 6.6, 28.14], [-5.82, 1.08, 28.15], [-7.01, -0.05, 26.16], [-4.26, 0.51, 26.17], [-6.21, 2.54, 25.91], [-1.72, 8.14, 26.11], [-6.33, -2.98, 36.47], [-2.06, 2.6, 36.48], [-0.21, 0.45, 36.47], [-2.87, 0.02, 36.58], [-4.03, -0.99, 34.43], [-1.42, -0.48, 34.43], [-3.16, 1.53, 34.43], [-0.52, 2.06, 34.43], [-1.7, 1.04, 32.34], [-6.1, -4.56, 32.33], [-0.81, 3.59, 32.34], [-5.22, -2.02, 32.34], [-6.36, -3.02, 30.26], [-1.99, 2.58, 30.27], [-0.22, 0.5, 30.26], [-2.87, 0.01, 30.26], [-3.99, -1.01, 28.13], [-1.38, -0.54, 28.21], [-3.19, 1.59, 28.24], [-0.49, 2.05, 28.22], [-1.78, 0.98, 26.29], [-6.27, -4.52, 25.93], [-0.79, 3.63, 26.2], [-3.46, 3.03, 26.06]], "relaxed_positions_A": [[-5.29, -1.02, 6.62], [-3.53, -2.04, 7.19], [-5.3, -3.06, 8.98], [-3.53, -2.04, 10.77], [-5.3, -1.02, 11.28], [-3.53, -2.04, 12.91], [-5.29, -1.02, 13.44], [-5.29, -3.05, 15.23], [-5.29, -1.02, 17.02], [-3.53, -2.04, 17.54], [-5.3, -1.02, 19.17], [-3.53, -2.04, 19.68], [-5.31, -3.07, 21.48], [-3.57, -2.05, 23.22], [-5.32, -1.0, 23.69], [-7.06, 2.04, 6.62], [-5.3, 1.02, 7.19], [-7.06, -0.0, 8.98], [-5.29, 1.02, 10.77], [-7.06, 2.04, 11.28], [-5.29, 1.02, 12.91], [-7.05, 2.04, 13.44], [-7.05, 0.0, 15.23], [-7.05, 2.04, 17.02], [-5.29, 1.02, 17.54], [-7.06, 2.04, 19.17], [-5.29, 1.02, 19.68], [-7.08, 0.0, 21.48], [-5.28, 1.02, 23.19], [-6.95, 2.05, 23.8], [-3.53, 2.04, 6.62], [-1.77, 1.02, 7.19], [-3.53, -0.0, 8.98], [-1.77, 1.02, 10.77], [-3.53, 2.04, 11.28], [-1.76, 1.02, 12.91], [-3.53, 2.04, 13.44], [-3.53, 0.0, 15.23], [-3.53, 2.04, 17.02], [-1.76, 1.02, 17.54], [-3.52, 2.04, 19.17], [-1.77, 1.02, 19.69], [-3.52, -0.0, 21.44], [-1.77, 1.0, 23.31], [-3.52, 2.02, 23.7], [-5.29, 5.09, 6.62], [-3.53, 4.07, 7.19], [-5.3, 3.05, 8.98], [-3.53, 4.07, 10.77], [-5.3, 5.09, 11.28], [-3.53, 4.07, 12.91], [-5.29, 5.09, 13.44], [-5.29, 3.05, 15.23], [-5.29, 5.09, 17.02], [-3.53, 4.07, 17.54], [-5.29, 5.09, 19.16], [-3.53, 4.08, 19.69], [-5.29, 3.07, 21.45], [-3.53, 4.07, 23.25], [-5.28, 5.09, 23.8], [-7.06, -4.07, 6.62], [-7.06, 4.07, 7.19], [-0.0, -0.0, 8.98], [-7.06, 4.07, 10.77], [-7.06, -4.07, 11.28], [-7.05, 4.07, 12.91], [-7.05, -4.07, 13.44], [0.0, 0.0, 15.23], [-7.05, -4.07, 17.02], [-7.05, 4.07, 17.54], [-7.06, -4.08, 19.17], [-7.05, 4.07, 19.69], [-1.77, 9.16, 21.52], [-7.04, 4.06, 23.27], [-7.03, -4.1, 23.86], [-1.77, 5.09, 6.62], [-7.06, -2.04, 7.19], [-1.77, 3.05, 8.98], [-7.06, -2.04, 10.77], [-1.77, 5.09, 11.28], [-7.05, -2.04, 12.91], [-1.76, 5.09, 13.44], [-1.76, 3.05, 15.23], [-1.76, 5.09, 17.02], [-7.05, -2.04, 17.54], [-1.76, 5.09, 19.17], [-7.06, -2.04, 19.69], [-1.74, 3.06, 21.5], [-7.06, -2.04, 23.31], [-1.81, 5.15, 23.85], [-1.77, -1.02, 6.62], [-1.77, 7.13, 7.19], [-3.53, 6.11, 8.98], [-1.77, 7.13, 10.77], [-1.77, -1.02, 11.28], [-1.76, 7.13, 12.91], [-1.76, -1.02, 13.44], [-3.53, 6.11, 15.23], [-1.76, -1.02, 17.02], [-1.76, 7.13, 17.54], [-1.76, -1.02, 19.17], [-1.77, 7.12, 19.69], [-3.53, 6.11, 21.48], [-1.77, 7.15, 23.32], [-1.86, -1.06, 23.82], [-2.79, 7.2, 36.51], [-3.81, -2.5, 36.51], [-3.71, 4.52, 36.51], [-6.37, 4.09, 36.61], [-7.54, 3.08, 34.46], [-4.92, 3.59, 34.46], [-4.9, -3.57, 34.46], [-4.02, 6.13, 34.46], [-5.2, 5.11, 32.37], [-2.55, 5.62, 32.37], [-2.55, -1.51, 32.37], [-1.67, 8.16, 32.37], [-2.89, 7.1, 30.25], [-3.71, -2.55, 30.2], [-3.75, 4.62, 30.23], [-6.36, 4.11, 30.25], [-7.54, 3.12, 28.15], [-4.97, 3.62, 28.08], [-4.89, -3.56, 28.07], [-4.01, 6.1, 27.97], [-5.32, 5.03, 25.87], [-2.37, 5.51, 25.94], [-2.52, -1.35, 25.97], [-5.18, -1.98, 26.05], [-4.55, 2.11, 36.51], [-7.33, 1.58, 36.51], [-5.48, -0.57, 36.51], [-1.08, 5.11, 36.61], [-2.24, 4.1, 34.46], [-6.69, -1.5, 34.46], [-1.38, 6.62, 34.46], [-5.79, 1.04, 34.46], [-6.97, 0.02, 32.37], [-4.31, 0.53, 32.37], [-6.08, 2.57, 32.37], [-3.43, 3.07, 32.37], [-4.63, 2.08, 30.29], [-7.28, 1.55, 30.26], [-5.48, -0.48, 30.27], [-1.09, 5.1, 30.27], [-2.28, 4.09, 28.18], [-6.6, -1.52, 28.22], [-1.4, 6.59, 28.19], [-5.8, 1.08, 28.19], [-6.98, -0.04, 26.21], [-4.24, 0.53, 26.22], [-6.19, 2.57, 26.01], [-1.7, 8.14, 26.15], [-6.31, -2.98, 36.51], [-2.04, 2.59, 36.51], [-0.19, 0.45, 36.51], [-2.85, 0.02, 36.61], [-4.01, -0.99, 34.46], [-1.4, -0.48, 34.46], [-3.14, 1.53, 34.46], [-0.5, 2.05, 34.46], [-1.68, 1.03, 32.37], [-6.08, -4.57, 32.37], [-0.79, 3.59, 32.37], [-5.2, -2.02, 32.37], [-6.34, -3.02, 30.28], [-1.97, 2.57, 30.3], [-0.2, 0.5, 30.29], [-2.85, 0.01, 30.29], [-3.97, -1.01, 28.16], [-1.37, -0.53, 28.24], [-3.16, 1.59, 28.27], [-0.48, 2.06, 28.26], [-1.74, 1.01, 26.31], [-6.2, -4.54, 26.03], [-0.75, 3.62, 26.24], [-3.44, 3.05, 26.09]], "largest_force_eV_per_A": 0.03}, "run_times": ["structure search with the learned potential PET-MAD and D3 (177 atoms): 166 s on 16 vCPUs (AMD EPYC).", "r²SCAN+rVV10 potentials and edges of a bulk crystal in our DFT code (10 atoms): 7 s on 16 vCPUs (Intel Xeon).", "HSE06 band edges of a bulk crystal in our DFT code (10 atoms): 10 s on 16 vCPUs (AMD EPYC).", "r²SCAN+rVV10 relaxation of a slab in our DFT code, 3 runs (72 to 177 atoms): 55 to 829 s each on 16 vCPUs (AMD EPYC, Intel Xeon).", "r²SCAN+rVV10 single point of a slab in our DFT code, 3 runs (72 to 177 atoms): 89 to 1,037 s each on 16 vCPUs (AMD EPYC, Intel Xeon)."]}